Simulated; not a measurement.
{"formula": "Sc3SbO7", "space_group": "Cmcm", "property": "elastic stiffness", "method": {"name": "r²SCAN, from the stresses under strains of about 1% with the atoms relaxed, at 0 K", "program": "dft", "known_error": "In our tests of r²SCAN on semiconductors and insulators without moments, the bulk modulus was typically 6% from the measured one (167 crystals), and the shear modulus 4%, mostly too high (57)."}, "notes": ["The constants are the independent ones, in Voigt's notation, with x along a and y in the plane of a and b.", "The first three moduli are a polycrystal's, as Hill's means of Reuss's and Voigt's bounds, and they give the sound speeds and the Debye temperature. The hydrostatic bulk modulus is a single crystal's, in the limit of zero pressure. The minimum conductivity is Cahill's estimate of what vibrations alone would carry in the same solid fully disordered, at high temperature, and isn't the crystal's.", "An elastically stable crystal can still have unstable vibrations.", "The values leave out spin–orbit coupling.", "The remaining notes are on the crystal's structure and ground state.", "The gap in r²SCAN is typically 20 to 30% too narrow, by our tests."], "structure": {"cell": {"a": 7.085, "b": 9.989, "c": 7.111}, "sites": [["Sc", "4a", 0, 0, 0], ["Sc", "8g", 0.2328, 0.2635, 0.25], ["Sb", "4b", 0, 0.5, 0], ["O", "4c", 0, 0.1424, 0.25], ["O", "4c", 0, 0.419, 0.25], ["O", "4c", 0, 0.8712, 0.25], ["O", "16h", 0.2047, 0.3725, 0.5353]], "relaxed_in": "r²SCAN", "starting_structure": "a guess, made by putting other elements into another crystal's structure, and relaxing or resizing it with learned potentials"}, "values": {"bulk_modulus_GPa": 188, "shear_modulus_GPa": 104, "young_modulus_GPa": 263, "poisson_ratio": 0.27, "elastically_stable": true, "elastic_constants_GPa": {"C11": 290, "C12": 98.9, "C13": 146, "C22": 365, "C23": 107, "C33": 341, "C44": 90.2, "C55": 133, "C66": 92.3}, "density_g_per_cm3": 4.86, "hydrostatic_bulk_modulus_GPa": 188, "bulk_modulus_bounds_GPa": [188, 189], "shear_modulus_bounds_GPa": [102, 106], "universal_anisotropy_index": 0.21, "bulk_over_shear_modulus": 1.81, "young_moduli_along_x_y_z_GPa": [219, 319, 257], "linear_compressibilities_along_x_y_z_per_TPa": [2.11, 1.73, 1.48], "longitudinal_sound_speed_km_per_s": 8.2, "transverse_sound_speed_km_per_s": 4.62, "mean_sound_speed_km_per_s": 5.14, "debye_temperature_K": 679, "minimum_lattice_thermal_conductivity_W_per_m_K": 1.9}, "ground_state": {"method": "r²SCAN", "program": "dft", "energy_above_hull_meV_per_atom": 59, "magnetic_order": "none"}, "run_times": {"this_property": ["r²SCAN relaxation in a fixed cell for the elastic constants, 6 runs (22 atoms, 72 k-points, 4 steps): 10 to 22 s each on 16 vCPUs (Intel Xeon), summing to 1.7 min."]}}